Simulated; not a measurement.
{"series": "Pairs of N on a site of O with a defect on a site of O in bixbyite Y2O3, at the charge 0", "what_changes": "the partner", "about": "These values are gathered from the members' own records, and the series may have further members that aren't given here. A pair of members is compared in the methods that have both. The methods disagree on it if two put it in opposite orders, each by more than any stated margin, and it's otherwise too close to tell if one is within that margin. Signs are counted likewise. A percentage is null where the mean size is within the margin. Agreement between methods doesn't show that they're right.", "quantities": [{"quantity": "the relaxation volume, in Å³", "methods_and_checks": ["Plane-wave PAW DFT, from supercells' stresses, with each method on its own lattice. Against measurements, and as a share of their mean size, HSE06 missed the volumes of 12 dopants in Si, Ge, GaAs and diamond by 20% on average, the pressure shifts of 16 levels in Si, Ge, GaAs and InP by 19%, and the traceless dipoles of 6 defects in Si and diamond by 26%, with every clear sign right. Most of those levels' shifts are largely the band's own. No other host was checked, and so no oxide or nitride."], "members": [{"member": "F on a site of O", "HSE06": 4.0, "DD-r²SCAN": 3.8, "r²SCAN": 3.8}, {"member": "a vacancy of O", "HSE06": 3.7, "DD-r²SCAN": 3.7, "r²SCAN": 3.7}], "agreement": {"margin": 0.7, "all methods": {"on_each_member's_sign": {"agree": 2, "disagree": 0}, "on_each_pair's_order": {"agree": 0, "disagree": 0, "too_close_to_tell": 1}}, "DD-r²SCAN against HSE06": {"on_each_member's_sign": {"agree": 2, "disagree": 0}, "on_each_pair's_order": {"agree": 0, "disagree": 0, "too_close_to_tell": 1}, "mean_difference": -0.1, "mean_absolute_difference_as_percent_of_the_mean_size": 2.6, "mean_absolute_difference_in_changes_between_members_as_percent_of_their_mean_size": null}, "r²SCAN against HSE06": {"on_each_member's_sign": {"agree": 2, "disagree": 0}, "on_each_pair's_order": {"agree": 0, "disagree": 0, "too_close_to_tell": 1}, "mean_difference": -0.1, "mean_absolute_difference_as_percent_of_the_mean_size": 2.6, "mean_absolute_difference_in_changes_between_members_as_percent_of_their_mean_size": null}}}]}